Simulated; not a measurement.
{"title": "Diffusion of Ni through Ti₂AlC, as an interstitial", "series": ["Guests in Ti₂AlC, between the sites", "Ni in conducting carbides, between the sites"], "method": "Plane-wave PAW DFT in our DFT code, in a neutral periodic cell of the ideal crystal, of fixed size, at 0 K, with no zero-point energy or spin–orbit coupling. The learned potential PET-OMat-S 1.0 proposed starting structures, and gives none of the values. r²SCAN relaxed them with quicker settings: a 2×2×2 k-mesh, a smearing of 0.2 eV, coarser grids, larger cores for a host's late metals, and plane waves that fade out around 390 eV. r²SCAN's energies are single points at those structures, on a 6×6×5 mesh (interpolated from a coarser one) with that cutoff at 510 eV and a search for lower electronic and magnetic states, and are extrapolated from a smearing of 0.1 eV to none. PBEsol, RPBE and optB86b-vdW gave single points on the coarse mesh, with spin only where r²SCAN has moments and with those structures stretched to each one's own lattice, and take r²SCAN's correction for the mesh. HSE06 did likewise at r²SCAN's lattice, for r²SCAN's lowest form and highest saddle alone, though a hybrid on so coarse a mesh is unreliable in a conductor.", "search": "The potential found 9 forms and tried 34 paths between them. r²SCAN then made 10 relaxations, screened the saddles that could matter by single points, and made 3 climbing-image elastic bands, from bent starts. No saddle's vibrations were calculated. The search lets the guest push out a host atom that stays near, but adds no other defect to the ideal crystal. This is diffusion through the perfect lattice, while in a real film grain boundaries are often much faster.", "definitions": "The migration barrier is the highest saddle of the lowest path found on which the guest can travel without end, over the defect's lowest form. The highest saddle over the guest's own element is the solution energy plus the barrier. The guest comes from face-centred cubic Ni, whose atoms' moments, in μB, are 0.7 in r²SCAN, 0.6 in PBEsol, 0.7 in RPBE and 0.6 in optB86b-vdW. The host's formation energy takes its carbon from diamond. A relaxation volume is by how much the defect would swell the crystal at a fixed shape (which the bulk modulus also assumes), and directions are on the conventional cell's three axes.", "known_errors": "Interstitials' barriers in compounds haven't been checked against measurements. In tests, a final mesh 1.6 times as dense moved 9 barriers by 0.01 eV on average (0.4% of their size, and 0.03 eV at most), and 21 vacancies' formation energies by 0.03 eV on average (1.4% of their size, and 0.13 eV at most). Cells of twice the size moved 14 barriers by 0.09 eV on average (3.0% of their size, and 0.39 eV at most), and 12 vacancies' formation energies by 0.07 eV on average (2.3% of their size, and 0.29 eV at most). VASP in our DFT code's place moved 7 barriers by 0.01 eV on average (0.3% of their size, and 0.02 eV at most), and 4 vacancies' formation energies by 0.01 eV on average (0.3% of their size, and 0.02 eV at most). The search can miss a lower path or form. Of 53 routes that a test searched again, twice as hard and with other potentials, 4 ended with a saddle or a resting form over 0.1 eV lower, and 2 with one that much higher, by up to 23% of the barrier. ", "host": {"name": "Ti₂AlC", "structure": "layered MAX phase", "space_group": "P6_3/mmc (194)", "r²SCAN lattice constants, Å": [3.055, 3.055, 13.717], "r²SCAN bulk modulus, GPa": 147, "supercell": "128 sites, at least 12.22 Å from their images", "formation energy, eV per atom": {"r²SCAN": -0.83, "PBEsol": -0.77, "RPBE": -0.74, "optB86b-vdW": -0.77}, "r²SCAN mean Bader charges, e": {"Ti": 1.45, "Al": -0.82, "C": -2.07}}, "values": {"migration barrier, eV": {"r²SCAN": 0.69, "PBEsol": 0.69, "RPBE": 0.63, "optB86b-vdW": 0.65, "HSE06": 0.76}, "solution energy, eV": {"r²SCAN": -0.03, "PBEsol": 0.0, "RPBE": 0.0, "optB86b-vdW": -0.05}, "highest saddle over the guest's own element, eV": {"r²SCAN": 0.65, "PBEsol": 0.68, "RPBE": 0.63, "optB86b-vdW": 0.61}, "directions": "That barrier is for travel within the (0 0 1) plane or any equivalent.", "migration barrier in all three dimensions (an upper bound), eV": {"r²SCAN": 5.9, "PBEsol": 5.76, "RPBE": 5.64, "optB86b-vdW": 5.73}, "agreement": "r²SCAN, PBEsol, RPBE and optB86b-vdW put the migration barrier from 0.63 to 0.69 eV, a spread of 9% of r²SCAN's value."}, "rates": {"about": "Each is log₁₀ of a rate in s⁻¹, as ν exp(−E/kT) with that functional's energy. ν is 2.4 THz, the frequency in a sine-shaped well of the limiting hop's r²SCAN height, length and mass. That leaves out the entropy and the number of equivalent hops, which can add two or more decades, and an error of 0.1 eV is 0.75 decades at 400 °C.", "one interstitial's passages over the highest saddle": {"100 °C": {"r²SCAN": 3.1, "PBEsol": 3.1, "RPBE": 3.9, "optB86b-vdW": 3.5}, "400 °C": {"r²SCAN": 7.2, "PBEsol": 7.2, "RPBE": 7.7, "optB86b-vdW": 7.5}, "800 °C": {"r²SCAN": 9.2, "PBEsol": 9.2, "RPBE": 9.4, "optB86b-vdW": 9.3}}}, "the lowest form, in r²SCAN": {"form": "The guest lies off the sites, 1.75 Å from the nearest.", "guest's nearest atoms' distances, Å": {"Al": [2.2, 2.21, 2.21], "Ti": [2.83, 2.83, 2.83, 2.83, 2.84, 2.84]}, "guest's Bader charge, e": -2.73, "guest's Bader volume, Å³": 24.0, "guest's moment, μB": 0.0, "relaxation volume, Å³": 6.7, "atoms around the guest (x y z from it, Å)": "Al 0.00 -2.20 0.00; Al 1.90 1.12 0.00; Al -1.90 1.13 0.00; Ti 1.51 -0.87 2.23; Ti -1.52 -0.87 2.23; Ti -1.51 -0.87 -2.23; Ti 1.52 -0.87 -2.23; Ti 0.00 1.76 2.23; Ti 0.00 1.76 -2.23; C 0.00 0.01 3.41; C 0.00 0.01 -3.41"}, "the highest saddle, in r²SCAN": {"on a hop in which": "the guest moves 3.05 Å", "guest's nearest atoms' distances, Å": {"Al": [2.19, 2.44, 2.44], "Ti": [2.48, 2.49]}, "guest's moment, μB": 0.0, "relaxation volume, Å³": 7.4, "atoms around the guest (x y z from it, Å)": "Al 0.00 -2.19 0.00; Al -1.53 1.90 0.00; Al 1.53 1.90 0.00; Ti 0.00 0.99 -2.28; Ti 0.00 0.99 2.28; Al 3.00 -0.76 0.00; Al -3.00 -0.76 0.00; Ti -1.53 -1.69 -2.27; Ti 1.53 -1.69 -2.27; Ti -1.53 -1.69 2.27; Ti 1.53 -1.69 2.27"}, "path": {"about": "Energies here are r²SCAN's with the quicker settings, over form A, which is the lowest with the final ones. These hops can be repeated without end, and each round advances the guest by 3.05 Å along [1 0 0] on average.", "forms": {"A": {"energy, eV": 0.0, "form": "The guest lies off the sites, 1.75 Å from the nearest."}}, "hops": [{"from": "A", "to": "A", "in which": "the guest moves 3.05 Å", "top, eV": 0.65}]}, "run_times": ["r²SCAN relaxation of the perfect supercell, in our DFT code (128 atoms): 74 s on 16 vCPUs (AMD EPYC).", "r²SCAN single points at the full cutoff, on the fine mesh with a search for lower electronic states, and on the coarse mesh, in our DFT code, 4 runs (128 to 129 atoms): 413 to 918 s each on 32 vCPUs (AMD EPYC, Intel Xeon).", "single points in PBEsol, RPBE, optB86b-vdW, in our DFT code, 2 runs (128 to 129 atoms): 221 to 1,177 s each on 8 vCPUs (AMD EPYC, Intel Xeon).", "relaxations of a reference crystal or molecule in each functional, in our DFT code, 10 runs (1 to 8 atoms): 5 to 60 s each on 8 vCPUs (AMD EPYC, Intel Xeon).", "a search for forms and paths with the learned potential PET-OMat-S 1.0, which only proposes structures (129 atoms): 704 s on 8 vCPUs (Intel Xeon).", "a stretch of the search for the lowest path, which is many r²SCAN relaxations and elastic bands, in our DFT code, 2 runs (129 atoms): 101 to 2,928 s each on 16 vCPUs (AMD EPYC).", "single points in HSE06, in our DFT code (129 atoms): 56 s on one H200."]}